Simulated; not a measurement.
{"step": "NHNH* → 2 NH*", "face": "Rh(211)", "method": "r²SCAN+rVV10 single points in two plane-wave PAW programs, our DFT code and VASP 6.6.1 (at 600 eV, mostly on its GW or hard potentials, with real-space projectors and from a rough start in RPBE), on a saddle and the minima on its two sides, as rev-vdW-DF2 made them from a learned potential's path. They share the slab of 72 atoms, the k-mesh and the smearing. Both values are without spin, so that they can be compared. rev-vdW-DF2 found no moment at the saddle, though r²SCAN may have a lower, magnetic state. The minima needn't be the lowest states of the reactants and products, and a star marks what is adsorbed. This tests the programs, and says nothing of the functional's own error.", "bonded": {"before": "N to 2 Rh (×2)", "top": "N to 2 Rh; N to 3 Rh", "after": "N to 2 Rh; N to 3 Rh"}, "top_above_the_minimum_before_it_eV": {"our DFT code": 0.478, "VASP": 0.479, "difference": "0.001 eV, 0.2% of their mean size"}, "top_above_the_minimum_after_it_eV": {"our DFT code": 1.328, "VASP": 1.326, "difference": "0.002 eV, 0.2% of their mean size"}, "run_times": ["r²SCAN+rVV10 single point on a slab in our DFT code, with a search for lower electronic states, 3 runs (76 atoms): 162 to 475 s each on 16 vCPUs (AMD EPYC, Intel Xeon)."]}